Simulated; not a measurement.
{"formula": "Ca2Lu2Sn2O", "space_group": "I4/mmm", "property": "orbital make-up of the electronic states", "method": {"name": "r²SCAN, with Löwdin's projections of the states", "program": "our DFT code", "known_error": "In our tests on 61 crystals, our DFT code and VASP agreed within 0.05 eV on a centre and 1 point on a share nine times in ten, but another choice of orbitals often changes a share by 10 to 60% of itself, and typically moves a centre by 0.1 eV, or by 0.3 for an early metal's d and 0.7 for a metal's p."}, "notes": ["Our DFT code projects the states on free atoms' orbitals, made orthogonal by Löwdin's method, and our own script averages over energy, so counts and shares are approximate.", "A shell's centre is the mean energy of the middle 80% of its filled states, over all its element's atoms, and its marks are the means around their 10% and 90% points. Its count includes its share of the bonds, so a formally empty shell has one too.", "What a shell has below the lowest energy that is counted, as in the 2s bands of N, O and F, is left out, so its count can be short.", "Energies are from the Fermi level, and states are counted down to −12 eV, or −17 for Sn 5s. A shell may have gaps between its marks, so its centre is a mean and needn't be a level. Weight in a distant band can pull a mark far out, and the centre too.", "Densities of states are of both spins, and are converged to about 5%, except beside narrow peaks and in dips. Those at the Fermi level are averaged over about 0.1 eV, so beside a steep edge they take in its tail.", "The rest of the states lies in shells that aren't named, such as most elements' outer s, or in no orbital, as between the atoms. Most metals' empty p shells aren't projected on, so their neighbours' counts and shares take in part of that weight.", "The empty d shell of Ca is projected on for the shares, and not for the counts.", "The d shells of Ca and Lu are wide enough to take in part of the neighbours' states, so their weight in the filled states and at the Fermi level can be too high.", "r²SCAN puts Lu's filled 4f levels too high, so their centre is too shallow.", "These states are calculated without spin–orbit coupling, which would split Lu 4f and Sn 5p."], "caution": "The crystal's structure or ground state is in some doubt; see the notes after the results.", "structure": {"cell": {"a": 4.595, "c": 16.516}, "sites": [["Ca", "4e", 0, 0, 0.1709], ["Lu", "4c", 0, 0.5, 0], ["Sn", "4e", 0, 0, 0.3694], ["O", "2a", 0, 0, 0]], "relaxed_in": "r²SCAN", "starting_structure": "a guess, made by putting other elements into another crystal's structure, and relaxing or resizing it with learned potentials"}, "values": {"filled_shells": {"Lu 5d": {"electrons_per_atom": 1.9, "centre_eV": -3.4, "lower_mark_eV": -7.2, "upper_mark_eV": -1.0}, "Lu 4f": {"electrons_per_atom": 14.0, "centre_eV": -5.44, "lower_mark_eV": -5.6, "upper_mark_eV": -5.3}, "Sn 5s": {"electrons_per_atom": 1.5, "centre_eV": -7.37, "lower_mark_eV": -8.1, "upper_mark_eV": -4.5}, "Sn 5p": {"electrons_per_atom": 3.8, "centre_eV": -1.84, "lower_mark_eV": -3.2, "upper_mark_eV": -0.8}, "O 2p": {"electrons_per_atom": 5.0, "centre_eV": -6.0, "lower_mark_eV": -7.0, "upper_mark_eV": -4.6}}, "states_at_the_fermi_level_per_eV_per_atom": 0.064, "mean_states_per_eV_per_atom_in_ranges_from_the_fermi_level": {"−1.5 to 0 eV": 0.42, "−0.3 to 0 eV": 0.04, "0 to 0.3 eV": 0.11, "0 to 1.5 eV": 0.52}, "shares_at_the_fermi_level_percent": {"Sn 5p": 42, "Lu 5d": 42, "Ca 3d": 6, "O 2p": 2, "Sn 5s": 1, "the rest": 6}, "states_at_the_fermi_level_per_eV_per_atom_of_its_element": {"Ca 3d": 0.014, "Lu 5d": 0.094, "Lu 4f": 0.001, "Sn 5s": 0.002, "Sn 5p": 0.095, "O 2p": 0.01}}, "ground_state": {"method": "r²SCAN", "program": "our DFT code", "energy_above_hull_meV_per_atom": 0, "magnetic_order": "none"}, "notes_on_the_results": {"notes": ["Within 1.5 eV of the Fermi level the density of states, per eV and atom and averaged over about 0.1 eV, is highest (1.18) at +1.30 eV. Within 1.5 eV of the Fermi level it is lowest (0.037) at −0.10 eV.", "The remaining notes are on the crystal's structure and ground state.", "The ground state's bands, in r²SCAN, touch or overlap only slightly, and that functional can close a real gap."]}, "run_times": {"this_property": ["Our DFT code, r²SCAN single point with density of states, 2 runs (7 atoms, 8×8×8 k-mesh, 15×15×15 k-mesh for the density of states): 9 to 30 s each on 16 vCPUs.", "Of these, the runs added for the analysis of the shells (methods run: r²SCAN) used 2.4 vCPU-minutes.", "Of these, the runs added for the analysis of the Fermi level (methods run: r²SCAN) used 8.0 vCPU-minutes.", "A calculation may also rest on runs that weren't added for it."]}}